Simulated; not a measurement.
{"formula": "LiSc(CN2)2", "space_group": "Pbcn", "property": "orbital make-up of the electronic states", "method": {"name": "r²SCAN, with Löwdin's projections of the states", "program": "our DFT code", "known_error": "In our tests on 61 crystals, our DFT code and VASP agreed within 0.05 eV on a centre and 1 point on a share nine times in ten, but another choice of orbitals often changes a share by 10 to 60% of itself, and typically moves a centre by 0.1 eV, or by 0.3 for an early metal's d and 0.7 for a metal's p."}, "notes": ["Our DFT code projects the states on free atoms' orbitals, made orthogonal by Löwdin's method, and our own script averages over energy, so counts and shares are approximate.", "A shell's centre is the mean energy of the middle 80% of its filled states, over all its element's atoms, and its marks are the means around their 10% and 90% points. Its count includes its share of the bonds, so a formally empty shell has one too.", "What a shell has below the lowest energy that is counted, as in the 2s bands of N, O and F, is left out, so its count can be short.", "Energies are from the valence-band top, and states are counted down to −12 eV. A shell may have gaps between its marks, so its centre is a mean and needn't be a level. Weight in a distant band can pull a mark far out, and the centre too.", "The shares of the highest filled and the lowest empty state are means over any states that are degenerate with them. Those within 0.3 eV can differ, since a flatter band nearby can outweigh that state.", "The rest of the states lies in shells that aren't named, such as most elements' outer s, or in no orbital, as between the atoms. Most metals' empty p shells aren't projected on, so their neighbours' counts and shares take in part of that weight.", "The d shell of Sc is wide enough to take in part of the neighbours' states, so its weight in the filled states can be too high.", "The remaining notes are on the crystal's structure and ground state.", "The gap in r²SCAN is typically 20 to 30% too narrow, by our tests."], "values": {"filled_shells": {"Sc 3d": {"electrons_per_atom": 1.3, "centre_eV": -3.82, "lower_mark_eV": -6.4, "upper_mark_eV": -0.9}, "C 2p": {"electrons_per_atom": 1.9, "centre_eV": -4.9, "lower_mark_eV": -5.9, "upper_mark_eV": -4.1}, "N 2p": {"electrons_per_atom": 4.0, "centre_eV": -3.47, "lower_mark_eV": -6.3, "upper_mark_eV": -0.7}}, "shares_within_0.3_eV_of_the_valence_band_top_percent": {"N 2p": 94, "Sc 3d": 3, "the rest": 2}, "shares_within_0.3_eV_of_the_conduction_band_bottom_percent": {"Sc 3d": 74, "C 2p": 16, "N 2p": 7, "the rest": 3}, "shares_of_the_highest_filled_state_percent": {"N 2p": 97, "Sc 3d": 1, "the rest": 2}, "shares_of_the_lowest_empty_state_percent": {"Sc 3d": 72, "C 2p": 19, "N 2p": 6, "the rest": 3}}, "structure": {"cell": {"a": 9.603, "b": 6.65, "c": 5.756}, "sites": [["Li", "4c", 0, 0.1138, 0.25], ["Sc", "4c", 0, 0.6324, 0.25], ["C", "8d", 0.2511, 0.1205, 0.5843], ["N", "8d", 0.1255, 0.1315, 0.5963], ["N", "8d", 0.1208, 0.3918, 0.072]], "relaxed_in": "r²SCAN", "starting_structure": "a guess, made by putting other elements into another crystal's structure, and relaxing or resizing it with learned potentials"}, "ground_state": {"method": "r²SCAN", "program": "our DFT code", "energy_above_hull_meV_per_atom": 0, "magnetic_order": "none"}, "run_times": {"this_property": ["Our DFT code, r²SCAN single point with density of states (32 atoms, 60 k-points, 540-point k-mesh for the density of states): 66 s on 16 vCPUs (Intel Xeon)."]}}